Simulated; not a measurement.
{"property": "nucleation of a metal on a surface: a small cluster, flat against heaped", "metal": "Co", "atoms": 5, "substrate": "bare α-MoO₃(010)", "series": ["Co clusters on bare α-MoO₃(010), by the number of atoms", "Clusters of 5 atoms on bare α-MoO₃(010), by the metal", "Clusters of 5 Co atoms, by the substrate"], "slab": "The slab was cut from the bulk crystal, with one double layer of octahedra, of which the lower Mo and two in three of their O are held. Its cell has 72 atoms. The face's indices are those of the setting Pbnm. The slab is one sheet. A metal can give electrons to this oxide's low empty band. Its energies would then depend more on the cell, the k-mesh and any self-trapping, which weren't tested here.", "method": "Plane-wave PAW DFT, with a dipole correction, a 2×2 k-mesh shifted off Γ and 0.03 eV of Gaussian smearing, from which the energies are extrapolated to none. r²SCAN+rVV10 (cutoff 570 eV) chose the structures. PBEsol (510 eV) and rev-vdW-DF2 (510 eV) relaxed those again wherever they give a value, with no wider search. All are on r²SCAN+rVV10's lattice. In the DFT code each final energy had a search for lower electronic states with collinear spins, which doesn't try every magnetic order. There is no spin–orbit, zero-point or thermal term, and no vibrations were calculated. The free atom is in each method's lowest state, which needn't be the real atom's.", "search": "The learned potentials PET-MAD-S v1.6.0 and PET-OMat-S v1.0.0 (with D3) and a third one relaxed 570 random, grown and altered starts, some of them as deep as the lone adatom, and any that split or came within 4.3 Å of its periodic image was dropped. r²SCAN+rVV10 at 450 eV on a 1×1 k-mesh shifted off Γ began to relax 27 of their low structures, and went on with 5, of which 2 had the full settings. A potential also chose some of the relaxations' steps, but every structure here ends on DFT's own forces (at most 0.06 eV/Å, or 0.08 in the other relaxed methods). PBEsol's values for the heaped cluster of 3 are from another structure, which another search had chosen, and which is 0.25 eV lower in that method. rev-vdW-DF2's values for the heaped cluster of 3 are from another structure, which another search had chosen, and which is 0.29 eV lower in that method.", "definitions": "A cluster is heaped if an atom sits on top of others, or stands over 1.2 Å above one and clearly further from the slab, so an upright one counts. Any other is called flat, and can be tilted, puckered or even three-dimensional. Either may be a saddle. One under which a bond of the slab has parted counts apart, as reacted. Reactions, alloying and defects weren't searched for. But for their difference, the energies are of the lower of flat and heaped, and a positive binding is a gain.", "known_errors": "This method missed our own marks against measurements. In r²SCAN+rVV10, dimers' binding on metals had a median error of 47% (0.09 eV; always guessing the measured median gives 34%), too strong in 6 of 14, with the right sign in 10 of 11 changes over 0.1 eV. Lone atoms' binding, nearly all on metals, had a median error of 26% (0.53 eV; always guessing the measured median gives 15%), too strong in 21 of 26, with the right sign in 48 of 62 changes over 0.1 eV. Whether the flat cluster of six is the lower gave the observed wetting in 50 of 59 pairs, and wrongly said 'wets' in 9 and 'does not wet' in 0, while guessing that metals alone are wetted gets 50. No nitride, silica or passivated face was among these. A search of twice the effort from another seed, on 25 random pairs of this sort, ended over 0.1 eV lower for 8 of 129 structures and as much higher for 1 (by at most 1.2 eV, or 11% of that one's binding against free atoms). It found 6 forms that the first hadn't, and missed 3. With a denser mesh (and a metal one layer thicker) or a wider sheet, the binding per atom of 12 clusters of four against free atoms moved by at most 0.09 eV (2%). Heaped less flat moved by at most 0.11 eV (10% of its mean size), but for one case whose new search missed the lowest heap, by 2.0 eV.", "doubts": ["Some of these results are doubtful; see the notes after them."], "note": "Its flat form's atoms differ in height by 2.2 Å, so that form isn't a level layer.", "energies_eV": {"heaped less flat, for the whole cluster (positive if flat is lower)": {"r²SCAN+rVV10": 0.43, "PBEsol": 0.39, "rev-vdW-DF2": 0.37}, "binding per atom, against lone adatoms": {"r²SCAN+rVV10": -0.6, "PBEsol": -0.44, "rev-vdW-DF2": -0.44}, "binding of the last atom, against a lone adatom": {"r²SCAN+rVV10": -0.76, "PBEsol": -0.31, "rev-vdW-DF2": -0.29}, "energy per atom over the bulk metal": {"r²SCAN+rVV10": 1.0, "PBEsol": 1.12, "rev-vdW-DF2": 1.12}, "binding per atom, against free atoms": {"r²SCAN+rVV10": 3.89, "PBEsol": 4.7, "rev-vdW-DF2": 4.05}, "binding against two clusters, of 3 and 2 atoms": {"r²SCAN+rVV10": -0.15, "PBEsol": 0.22, "rev-vdW-DF2": 0.17}}, "agreement_on_the_sign": {"heaped less flat, for the whole cluster (positive if flat is lower)": "all 3 methods agree", "binding per atom, against lone adatoms": "all 3 methods agree"}, "structures_in_r²SCAN+rVV10": {"surface_cell_ang": [[11.04, 0.0], [0.0, 11.71]], "flat": {"shape": "three-dimensional", "raised_atoms": 0, "distances_between_neighbours_ang": [2.43, 2.44, 2.45, 2.46, 2.98, 3.08], "each_atom's_nearest_in_the_slab_ang": ["O 1.80, O 1.87, O 1.89, O 1.89", "O 1.92, O 1.94, O 2.00", "O 1.83, O 1.83", "O 1.91, O 1.93, O 1.96", "O 1.83, O 1.83"], "heights_over_the_clean_slab's_highest_atom_but_H_ang": [-2.0, 0.03, 0.23, 0.07, 0.16], "largest_move_of_a_slab_atom_but_H_ang": 0.51, "bader_charge_e": 4.23, "atoms'_Hirshfeld_moments_muB": [1.0, 2.0, 1.6, 2.1, 1.6], "moment_of_the_cell_muB": 7.0, "work_function_eV": 5.19, "binding_within_the_cluster_lifted_off_and_frozen_eV": 7.43, "binding_of_that_frozen_cluster_to_the_slab_eV": 12.01, "distance_to_its_periodic_image_ang": 6.1, "atoms_from_its_middle_ang": ["Co -2.98 0.03 -1.70", "Co -0.79 -0.02 0.33", "Co 0.75 -1.89 0.53", "Co 2.28 -0.01 0.37", "Co 0.74 1.90 0.46"], "nearest_slab_atoms_ang": ["O -4.75 0.05 -1.39", "O -1.08 -1.90 0.56", "O 2.58 -1.89 0.55", "O 2.57 1.89 0.49", "O -1.09 1.89 0.50", "O -1.11 0.05 -1.64", "O -2.99 -1.86 -1.74", "O -2.98 1.92 -1.73", "O 2.52 0.07 -1.57", "O -2.95 -0.01 -4.04", "Mo 2.51 -1.86 -1.38", "Mo -1.01 2.18 -1.39", "Mo -1.00 -2.02 -1.36", "O 0.74 2.04 -2.11", "Mo 2.52 2.15 -1.41", "O 0.73 -1.88 -2.09", "Mo -4.89 2.12 -1.18", "Mo -4.89 -2.07 -1.19", "Mo -2.95 1.72 -4.26", "O 2.53 -3.78 -1.45", "O 2.55 3.92 -1.42", "O -1.07 -3.82 -1.44", "O -1.14 1.99 -3.63", "O -4.78 1.95 -3.71", "O -1.09 3.94 -1.41", "O -1.14 -1.96 -3.63", "O -4.79 -1.94 -3.70", "Mo -2.95 -2.18 -4.26"]}, "heaped": {"shape": "three-dimensional", "raised_atoms": 1, "distances_between_neighbours_ang": [2.35, 2.37, 2.67, 2.78, 2.92, 3.06], "each_atom's_nearest_in_the_slab_ang": ["O 1.85, O 1.88, O 1.88, O 1.92", "O 1.91, O 1.93, O 2.01", "O 1.82, O 1.82", "O 1.93, O 1.95, O 1.96", "O 1.83, O 1.84"], "heights_over_the_clean_slab's_highest_atom_but_H_ang": [-2.01, 0.01, 0.24, 0.03, 0.19], "largest_move_of_a_slab_atom_but_H_ang": 0.52, "bader_charge_e": 4.29, "atoms'_Hirshfeld_moments_muB": [0.9, 2.0, 1.6, 2.1, 1.9], "moment_of_the_cell_muB": 5.0, "highest_filled_and_lowest_empty_level_on_the_mesh_from_the_vacuum_eV": [-5.15, -5.07], "binding_within_the_cluster_lifted_off_and_frozen_eV": 6.98, "binding_of_that_frozen_cluster_to_the_slab_eV": 12.03, "distance_to_its_periodic_image_ang": 6.4, "atoms_from_its_middle_ang": ["Co -2.21 0.15 -1.70", "Co 0.09 -0.05 0.32", "Co 1.49 -1.95 0.55", "Co 2.76 0.01 0.34", "Co -2.13 1.85 0.50"], "nearest_slab_atoms_ang": ["O -0.33 -1.92 0.59", "O 3.30 -1.86 0.57", "O -3.95 1.98 0.56", "O -0.29 1.81 0.42", "O -4.05 0.13 -1.56", "O -0.33 0.09 -1.64", "O -2.25 -1.73 -1.66", "O -2.27 2.04 -2.03", "O 3.13 1.90 0.39", "O 3.28 0.08 -1.54", "O -2.22 0.04 -4.03", "Mo -0.26 -1.94 -1.34", "Mo 3.24 -1.81 -1.36", "Mo -4.09 2.08 -1.23", "O 1.48 -1.86 -2.07", "Mo -0.36 2.25 -1.48", "Mo 3.29 2.25 -1.33", "Mo -4.16 -2.03 -1.22", "Mo -2.22 1.77 -4.25", "O 3.28 -3.73 -1.46", "O -0.37 2.03 -3.60", "O -0.37 -3.77 -1.45", "O 1.50 2.07 -1.90", "O -4.07 2.01 -3.70", "O -0.41 -1.91 -3.61", "O -0.40 3.99 -1.42", "O -4.05 -1.90 -3.66"]}}, "lone_adatom": {"binding_against_the_free_atom_eV": {"r²SCAN+rVV10": 4.48, "PBEsol": 5.14, "rev-vdW-DF2": 4.49}, "in_r²SCAN+rVV10": {"each_atom's_nearest_in_the_slab_ang": ["O 1.81, O 1.82, O 1.90, O 1.90"], "heights_over_the_clean_slab's_highest_atom_but_H_ang": [-1.88], "largest_move_of_a_slab_atom_but_H_ang": 0.47, "bader_charge_e": 1.2, "atoms'_Hirshfeld_moments_muB": [1.0], "moment_of_the_cell_muB": 1.0, "highest_filled_and_lowest_empty_level_on_the_mesh_from_the_vacuum_eV": [-7.03, -6.33]}}, "free_atom's_unpaired_electrons": {"r²SCAN+rVV10": 3.0, "PBEsol": 3.0, "rev-vdW-DF2": 3.0, "HSE06+D3(BJ)": 3.0}, "bulk_metal_cohesive_energy_eV": {"r²SCAN+rVV10": 4.89, "PBEsol": 5.82, "rev-vdW-DF2": 5.17}, "fcc_Co_over_the_hcp_that_is_the_reference_eV": {"r²SCAN+rVV10": -0.04, "PBEsol": 0.02, "rev-vdW-DF2": 0.02}, "clean_slab_in_r²SCAN+rVV10": {"band_edges_from_the_vacuum_on_a_2x2_mesh_through_Gamma_eV": [-8.91, -6.58]}, "other_runs": "Those of the lone adatom, the clean slab and the other references are in this pair's record of two atoms, and each smaller cluster's in its own.", "notes_on_the_results": {"doubts": ["The lone adatom lies 1.9 Å below the slab's highest atom but H, and so in the surface or a hollow of it.", "Under the flat cluster of 4, a slab atom over 4.5 Å away moved by 0.4 Å, so its energy may include a change of the surface itself.", "An atom of the flat cluster of 4 lies 2.1 Å below the slab's highest atom but H, and so in the surface or a hollow of it.", "Under the heaped cluster of 4, a slab atom over 4.5 Å away moved by 0.4 Å, so its energy may include a change of the surface itself.", "An atom of the heaped cluster of 4 lies 2.2 Å below the slab's highest atom but H, and so in the surface or a hollow of it.", "An atom of the flat cluster lies 2.0 Å below the slab's highest atom but H, and so in the surface or a hollow of it.", "Under the heaped cluster, a slab atom over 4.5 Å away moved by 0.4 Å, so its energy may include a change of the surface itself.", "An atom of the heaped cluster lies 2.0 Å below the slab's highest atom but H, and so in the surface or a hollow of it.", "In r²SCAN+rVV10 the lone adatom has sunk into the surface, while 4 of the 5 atoms of the cluster that the energies use lie over 1.5 Å higher. So its bindings against lone adatoms include the cost of bringing those up, and don't say how atoms bind when they meet on top of the surface.", "The program questioned the state or energy of the lone adatom in HSE06+D3(BJ) (dispersion_reference_change), the flat cluster of 4 in HSE06+D3(BJ) (changed_filling, dispersion_reference_change, gap_may_close), the heaped cluster of 4 in HSE06+D3(BJ) (dispersion_reference_change, gap_may_close) and the clean slab in HSE06+D3(BJ) (dispersion_reference_change)."]}, "run_times": ["relaxations with a learned potential, and not DFT, 5 runs (77 atoms): 2 to 24 s each on one shared H100.", "search for a cluster's structures on the learned potential PET-MAD-S v1.6.0 (77 atoms): 794 s on 8 vCPUs (AMD EPYC).", "search for a cluster's structures on the learned potential PET-OMat-S v1.0.0 (77 atoms): 415 s on 8 vCPUs (Intel Xeon).", "r²SCAN+rVV10 points of a first look at a cluster, in the DFT code, 10 runs (77 atoms): 102 to 932 s each on 8 vCPUs (AMD EPYC, AMD EPYC 9755, Intel Xeon).", "r²SCAN+rVV10 points of a first look at a cluster (first steps chosen on PET-MAD-S v1.6.0, corrected to them), in the DFT code, 9 runs (77 atoms): 211 to 447 s each on 8 vCPUs (AMD EPYC, AMD EPYC 9755, Intel Xeon).", "r²SCAN+rVV10 points of a first look at a cluster (first steps chosen on PET-OMat-S v1.0.0, corrected to them), in the DFT code, 8 runs (77 atoms): 252 to 541 s each on 8 vCPUs (AMD EPYC, AMD EPYC 9755, Intel Xeon).", "r²SCAN+rVV10 points that relax a cluster (first steps chosen on PET-MAD-S v1.6.0, corrected to them), in the DFT code, 3 runs (77 atoms): 821 to 1,117 s each on 8 vCPUs (AMD EPYC 9755, Intel Xeon).", "r²SCAN+rVV10 points that relax a cluster (first steps chosen on PET-OMat-S v1.0.0, corrected to them), in the DFT code, 2 runs (77 atoms): 1,274 to 1,524 s each on 8 vCPUs (AMD EPYC, Intel Xeon).", "r²SCAN+rVV10 points that relax a cluster, with the search for lower states (first steps chosen on PET-MAD-S v1.6.0, corrected to them), in the DFT code, 2 runs (77 atoms): 1,922 to 5,585 s each on 16 vCPUs (AMD EPYC).", "search for a cluster's structures at the lone adatom's depth, on the learned potential PET-MAD-S v1.6.0 (77 atoms): 315 s on 16 vCPUs (AMD EPYC).", "search for a cluster's structures at the lone adatom's depth, on the learned potential PET-OMat-S v1.0.0 (77 atoms): 132 s on 16 vCPUs (AMD EPYC).", "PBEsol points that relax a cluster, with the search for lower states (first steps chosen on PET-MAD-S v1.6.0, corrected to them), in the DFT code, 2 runs (77 atoms): 888 to 2,069 s each on 16 vCPUs (AMD EPYC).", "rev-vdW-DF2 points that relax a cluster, with the search for lower states (first steps chosen on PET-MAD-S v1.6.0, corrected to them), in the DFT code, 2 runs (77 atoms): 774 to 2,941 s each on 16 vCPUs (AMD EPYC, Intel Xeon).", "r²SCAN+rVV10 single points of a cluster lifted off its slab, with the search for lower states, in the DFT code, 2 runs (5 atoms): 1,232 to 3,888 s each on 8 vCPUs (AMD EPYC, Intel Xeon)."]}